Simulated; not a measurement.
{"property": "energy of a planar fault", "host": "TiAl", "host_structure": "L1₀", "fault": "coherent twin boundary on (1 1 1)", "series": ["The coherent twin boundary on (1 1 1) in L1₀ crystals", "Planar faults in L1₀ TiAl"], "definition": "The energy is the excess over the perfect crystal, for each unit of the fault's area. The crystal is mirrored across the boundary.", "method": "r²SCAN, with plane waves and PAW, in a periodic cell of 32 atoms with no vacuum, and two boundaries in its 37 Å. The learned potential PET-MAD relaxed 4 shaken starts, and 4 in cells doubled in the plane. r²SCAN relaxed the ideal structure, the potential's lowest and a shake of the best, with the atoms and the cell's third vector free. No atom was added or removed. The plane waves faded out smoothly about a cutoff of 360 eV, with Gaussian smearing of 0.2 eV, and energies are taken to zero width. It was relaxed on 15×8×1 k-points, and its energy is on 29×17×3. The DFT code's search for lower electronic states ran on each final structure, on the coarser mesh, and included magnetic ones. PBEsol, RPBE and LDA repeated it as single points on r²SCAN's structures, at 330, 330 and 330 eV. The structures were scaled by 0.994 for PBEsol, 1.012 for RPBE and 0.984 for LDA, which brings the pure host to that functional's own volume. There is no spin–orbit coupling, and no vibration or temperature. Neighbours are listed out to 3.43 Å, or to 1.22 times the nearest one's distance if that is more.", "known_errors": "Boundaries of this sort haven't been checked against measurements. Cells half as long again moved 14 faults' energies by 1.2 mJ/m² (0.5%) on average, and at most by 9 (2.5%). A search with about three times the starts changed none of 19 boundaries drawn at random. A metal's expansion is an estimate, corrected by the finer mesh's stress and a guessed stiffness, and can differ by 0.05 Å from its relaxed structure's.", "fault_energy_mJ_per_m2": {"r2SCAN": 89.4, "PBEsol": 70.8, "RPBE": 75.3, "LDA": 70.3}, "agreement": "The methods agree on the sign. They span 19.1, or 25% of their mean size.", "at_the_fault_r2SCAN": {"energy_for_each_cell_of_the_plane_meV": 77.5, "area_of_that_cell_ang2": 13.9, "on_the_coarser_mesh_mJ_per_m2": 91.6, "expansion_along_the_normal_ang": -0.01, "nearest_inequivalent_atoms": [{"element": "Al", "height_ang": -4.63, "neighbours_ang": "1 Al at 2.799, 2 Al at 2.812, 1 Al at 2.827, 2 Ti at 2.836, 6 Ti at 2.843", "bader_charge_e": -0.77}, {"element": "Ti", "height_ang": -4.61, "neighbours_ang": "1 Ti at 2.785, 3 Ti at 2.812, 4 Al at 2.843, 4 Al at 2.850", "bader_charge_e": 0.75}, {"element": "Ti", "height_ang": -2.32, "neighbours_ang": "1 Ti at 2.785, 1 Ti at 2.806, 2 Ti at 2.812, 4 Al at 2.838, 2 Al at 2.845, 2 Al at 2.854", "bader_charge_e": 0.74}, {"element": "Al", "height_ang": -2.29, "neighbours_ang": "1 Al at 2.791, 2 Al at 2.812, 1 Al at 2.827, 4 Ti at 2.838, 2 Ti at 2.845, 2 Ti at 2.850", "bader_charge_e": -0.69}, {"element": "Ti", "height_ang": 0.0, "neighbours_ang": "2 Ti at 2.806, 2 Ti at 2.812, 2 Al at 2.821, 4 Al at 2.836, 2 Al at 2.864", "bader_charge_e": 0.75}, {"element": "Al", "height_ang": 0.0, "neighbours_ang": "2 Al at 2.791, 2 Al at 2.812, 2 Ti at 2.821, 4 Ti at 2.854, 2 Ti at 2.864", "bader_charge_e": -0.83}]}, "starts_on_the_coarser_mesh_r2SCAN": [{"start": "the ideal structure", "atoms": 32, "energy_mJ_per_m2": 91.6, "sideways_move_from_the_ideal_ang": 0.0, "ended": "as the one given"}, {"start": "the potential's lowest", "atoms": 32, "energy_mJ_per_m2": 91.6, "sideways_move_from_the_ideal_ang": 0.0}, {"start": "a shake of the best", "atoms": 32, "energy_mJ_per_m2": 91.6, "sideways_move_from_the_ideal_ang": 0.0}], "perfect_crystal_r2SCAN": {"space_group": "P4/mmm (123)", "unstrained_cell_to_which_the_indices_refer": {"a_ang": 3.977, "b_ang": 3.977, "c_ang": 4.062, "alpha": 90.0, "beta": 90.0, "gamma": 90.0}, "bulk_modulus_at_fixed_shape_and_sites_GPa": 121, "atoms": [{"element": "Ti", "neighbours_ang": "4 Ti at 2.812, 8 Al at 2.843", "bader_charge_e": 0.76}, {"element": "Al", "neighbours_ang": "4 Al at 2.812, 8 Ti at 2.843", "bader_charge_e": -0.76}]}, "structure_r2SCAN": {"space_group": "Pmma (51)", "cell_ang": [[2.812, 0.0, 0.0], [0.0, 4.941, 0.0], [0.0, 0.0, 36.972]], "atoms_ang": ["Al 1.406 4.349 0.025", "Ti 0.000 1.878 0.025", "Al 1.406 1.007 2.338", "Ti 0.000 3.481 2.335", "Al 1.406 2.599 4.642", "Ti 0.000 0.128 4.657", "Al 1.406 4.193 6.976", "Ti 0.000 1.720 6.943", "Ti 0.000 3.291 9.268", "Al 1.406 0.845 9.268", "Ti 0.000 1.720 11.592", "Al 1.406 4.193 11.559", "Ti 0.000 0.128 13.878", "Al 1.406 2.599 13.894", "Ti 0.000 3.481 16.201", "Al 1.406 1.007 16.197", "Ti 0.000 1.878 18.511", "Al 1.406 4.349 18.511", "Ti 0.000 0.275 20.821", "Al 1.406 2.749 20.824", "Ti 0.000 3.628 23.143", "Al 1.406 1.158 23.128", "Ti 0.000 2.036 25.429", "Al 1.406 4.504 25.462", "Ti 0.000 0.465 27.754", "Al 1.406 2.911 27.754", "Al 1.406 4.504 30.045", "Ti 0.000 2.036 30.078", "Al 1.406 1.158 32.379", "Ti 0.000 3.628 32.364", "Al 1.406 2.749 34.683", "Ti 0.000 0.275 34.686"]}, "notes_on_the_results": {"doubts": ["For 2 of the structures r²SCAN's search found a state with moments on most atoms of an element, of up to 0.6 μB, and up to 1.9 meV an atom lower. The host isn't a magnet, so that was taken as the functional's error, and the state without spin is given."]}, "run_times": ["r²SCAN relaxation of the perfect crystal, in the DFT code (2 atoms): 26 s on 8 vCPUs (AMD EPYC).", "a search of a boundary's structures on the learned potential PET-MAD (32 atoms): 47 s on 16 vCPUs (AMD EPYC).", "r²SCAN relaxation of a fault, with single points of it and of the perfect crystal, in the DFT code (32 atoms): 1,202 s on 16 vCPUs (AMD EPYC).", "PBEsol search for the perfect crystal's volume, in the DFT code (2 atoms): 9 s on 8 vCPUs (AMD EPYC).", "PBEsol single points on r²SCAN's structures, in the DFT code (32 atoms): 90 s on 16 vCPUs (AMD EPYC).", "RPBE search for the perfect crystal's volume, in the DFT code (2 atoms): 12 s on 8 vCPUs (AMD EPYC).", "RPBE single points on r²SCAN's structures, in the DFT code (32 atoms): 99 s on 16 vCPUs (AMD EPYC).", "LDA search for the perfect crystal's volume, in the DFT code (2 atoms): 6 s on 8 vCPUs (AMD EPYC).", "LDA single points on r²SCAN's structures, in the DFT code (32 atoms): 82 s on 16 vCPUs (AMD EPYC)."]}